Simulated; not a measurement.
{"series": "Paramagnetic pairs with an interstitial H in crystalline InGaZnO₄, with Ga and Zn ordered in rows, at the charge +1", "what_changes": "its partner (a small v is a vacancy)", "about": "These values are gathered from the members' own records, and the series may have further members that aren't given here. A pair of members is compared in the methods that have both. The methods disagree on it if two put it in opposite orders, each by more than any stated margin, and it's otherwise too close to tell if one is within that margin. Signs are counted likewise. A percentage is null where the mean size is within the margin. Agreement between methods doesn't show that they're right.", "quantities": [{"quantity": "the principal hyperfine coupling of ⁶⁹Ga, for the shell and along the axis where it's largest in HSE06, in MHz", "methods_and_checks": ["These are calculated by DFT in VASP, in HSE06, a dielectric-dependent PBE0, r²SCAN and PBEsol, all at HSE06's static structure, with no spin–orbit coupling. Even in the hybrids, a small isotropic part can be off by tens of per cent or more for that reason, as each record's tests on radicals show. Each cell has one k-point. For the same spin density a coupling goes as 1/S. Against measured couplings, HSE06's median error in size was 7% for nuclei other than transition-metal guests' own, which passed our check, and 39% for those, which missed it: d³ and d⁵ ions were too small, and the d⁷ and d⁸ ions of Co, Ni and Cu too large."], "members": [{"member": "F_i, S = 1/2", "note": "perhaps not the lowest state", "HSE06": -105.0, "DD-PBE0": -105.0, "r²SCAN": -89.4, "PBEsol": -69.8}, {"member": "Li_Zn, S = 1/2", "HSE06": -64.5, "DD-PBE0": -63.9, "r²SCAN": -58.2, "PBEsol": -46.5}, {"member": "Zn_Ga, S = 1/2", "HSE06": -69.6, "DD-PBE0": -69.0, "r²SCAN": -54.9, "PBEsol": -40.9}], "agreement": {"margin": 1.0, "all methods": {"on_each_member's_sign": {"agree": 3, "disagree": 0}, "on_each_pair's_order": {"agree": 2, "disagree": 1}}, "DD-PBE0 against HSE06": {"on_each_member's_sign": {"agree": 3, "disagree": 0}, "on_each_pair's_order": {"agree": 3, "disagree": 0}, "mean_difference": 0.4, "mean_absolute_difference_as_percent_of_the_mean_size": 0.5, "mean_absolute_difference_in_changes_between_members_as_percent_of_their_mean_size": 1.5}, "r²SCAN against HSE06": {"on_each_member's_sign": {"agree": 3, "disagree": 0}, "on_each_pair's_order": {"agree": 2, "disagree": 1}, "mean_difference": 12.2, "mean_absolute_difference_as_percent_of_the_mean_size": 15.3, "mean_absolute_difference_in_changes_between_members_as_percent_of_their_mean_size": 23.0}, "PBEsol against HSE06": {"on_each_member's_sign": {"agree": 3, "disagree": 0}, "on_each_pair's_order": {"agree": 2, "disagree": 1}, "mean_difference": 27.3, "mean_absolute_difference_as_percent_of_the_mean_size": 34.3, "mean_absolute_difference_in_changes_between_members_as_percent_of_their_mean_size": 42.5}}}, {"quantity": "the principal hyperfine coupling of ¹¹⁵In, for the shell and along the axis where it's largest in HSE06, in MHz", "methods_and_checks": ["These are calculated by DFT in VASP, in HSE06, a dielectric-dependent PBE0, r²SCAN and PBEsol, all at HSE06's static structure, with no spin–orbit coupling. Even in the hybrids, a small isotropic part can be off by tens of per cent or more for that reason, as each record's tests on radicals show. Each cell has one k-point. For the same spin density a coupling goes as 1/S. Against measured couplings, HSE06's median error in size was 7% for nuclei other than transition-metal guests' own, which passed our check, and 39% for those, which missed it: d³ and d⁵ ions were too small, and the d⁷ and d⁸ ions of Co, Ni and Cu too large."], "members": [{"member": "F_i, S = 1/2", "note": "perhaps not the lowest state", "HSE06": -12.3, "DD-PBE0": -12.0, "r²SCAN": -13.4, "PBEsol": -14.5}, {"member": "Li_Zn, S = 1/2", "HSE06": -24.0, "DD-PBE0": -23.0, "r²SCAN": -44.7, "PBEsol": -36.4}, {"member": "Zn_Ga, S = 1/2", "HSE06": -24.3, "DD-PBE0": -23.4, "r²SCAN": -39.6, "PBEsol": -32.5}], "agreement": {"margin": 1.0, "all methods": {"on_each_member's_sign": {"agree": 3, "disagree": 0}, "on_each_pair's_order": {"agree": 2, "disagree": 0, "too_close_to_tell": 1}}, "DD-PBE0 against HSE06": {"on_each_member's_sign": {"agree": 3, "disagree": 0}, "on_each_pair's_order": {"agree": 2, "disagree": 0, "too_close_to_tell": 1}, "mean_difference": 0.733, "mean_absolute_difference_as_percent_of_the_mean_size": 3.6, "mean_absolute_difference_in_changes_between_members_as_percent_of_their_mean_size": 5.8}, "r²SCAN against HSE06": {"on_each_member's_sign": {"agree": 3, "disagree": 0}, "on_each_pair's_order": {"agree": 2, "disagree": 0, "too_close_to_tell": 1}, "mean_difference": -12.4, "mean_absolute_difference_as_percent_of_the_mean_size": 61.2, "mean_absolute_difference_in_changes_between_members_as_percent_of_their_mean_size": 163.3}, "PBEsol against HSE06": {"on_each_member's_sign": {"agree": 3, "disagree": 0}, "on_each_pair's_order": {"agree": 2, "disagree": 0, "too_close_to_tell": 1}, "mean_difference": -7.6, "mean_absolute_difference_as_percent_of_the_mean_size": 37.6, "mean_absolute_difference_in_changes_between_members_as_percent_of_their_mean_size": 85.0}}}, {"quantity": "the principal hyperfine coupling of ¹⁷O, for the shell and along the axis where it's largest in HSE06, in MHz", "methods_and_checks": ["These are calculated by DFT in VASP, in HSE06, a dielectric-dependent PBE0, r²SCAN and PBEsol, all at HSE06's static structure, with no spin–orbit coupling. Even in the hybrids, a small isotropic part can be off by tens of per cent or more for that reason, as each record's tests on radicals show. Each cell has one k-point. For the same spin density a coupling goes as 1/S. Against measured couplings, HSE06's median error in size was 7% for nuclei other than transition-metal guests' own, which passed our check, and 39% for those, which missed it: d³ and d⁵ ions were too small, and the d⁷ and d⁸ ions of Co, Ni and Cu too large."], "members": [{"member": "F_i, S = 1/2", "note": "perhaps not the lowest state", "HSE06": -250.0, "DD-PBE0": -249.0, "r²SCAN": -256.0, "PBEsol": -179.0}, {"member": "Li_Zn, S = 1/2", "HSE06": -295.0, "DD-PBE0": -295.0, "r²SCAN": -251.0, "PBEsol": -143.0}, {"member": "Zn_Ga, S = 1/2", "HSE06": -280.0, "DD-PBE0": -281.0, "r²SCAN": -207.0, "PBEsol": -121.0}], "agreement": {"margin": 1.0, "all methods": {"on_each_member's_sign": {"agree": 3, "disagree": 0}, "on_each_pair's_order": {"agree": 1, "disagree": 2}}, "DD-PBE0 against HSE06": {"on_each_member's_sign": {"agree": 3, "disagree": 0}, "on_each_pair's_order": {"agree": 3, "disagree": 0}, "mean_difference": 0.0, "mean_absolute_difference_as_percent_of_the_mean_size": 0.2, "mean_absolute_difference_in_changes_between_members_as_percent_of_their_mean_size": 4.4}, "r²SCAN against HSE06": {"on_each_member's_sign": {"agree": 3, "disagree": 0}, "on_each_pair's_order": {"agree": 1, "disagree": 2}, "mean_difference": 37.0, "mean_absolute_difference_as_percent_of_the_mean_size": 14.9, "mean_absolute_difference_in_changes_between_members_as_percent_of_their_mean_size": 175.6}, "PBEsol against HSE06": {"on_each_member's_sign": {"agree": 3, "disagree": 0}, "on_each_pair's_order": {"agree": 1, "disagree": 2}, "mean_difference": 127.0, "mean_absolute_difference_as_percent_of_the_mean_size": 46.3, "mean_absolute_difference_in_changes_between_members_as_percent_of_their_mean_size": 195.6}}}, {"quantity": "the principal hyperfine coupling of ⁶⁷Zn, for the shell and along the axis where it's largest in HSE06, in MHz", "methods_and_checks": ["These are calculated by DFT in VASP, in HSE06, a dielectric-dependent PBE0, r²SCAN and PBEsol, all at HSE06's static structure, with no spin–orbit coupling. Even in the hybrids, a small isotropic part can be off by tens of per cent or more for that reason, as each record's tests on radicals show. Each cell has one k-point. For the same spin density a coupling goes as 1/S. Against measured couplings, HSE06's median error in size was 7% for nuclei other than transition-metal guests' own, which passed our check, and 39% for those, which missed it: d³ and d⁵ ions were too small, and the d⁷ and d⁸ ions of Co, Ni and Cu too large."], "members": [{"member": "F_i, S = 1/2", "note": "perhaps not the lowest state", "HSE06": -14.2, "DD-PBE0": -14.1, "r²SCAN": -16.9, "PBEsol": -15.4}, {"member": "Li_Zn, S = 1/2", "HSE06": -18.9, "DD-PBE0": -18.7, "r²SCAN": -21.1, "PBEsol": -14.2}, {"member": "Zn_Ga, S = 1/2", "HSE06": -25.9, "DD-PBE0": -25.7, "r²SCAN": -27.8, "PBEsol": -19.0}], "agreement": {"margin": 1.0, "all methods": {"on_each_member's_sign": {"agree": 3, "disagree": 0}, "on_each_pair's_order": {"agree": 2, "disagree": 1}}, "DD-PBE0 against HSE06": {"on_each_member's_sign": {"agree": 3, "disagree": 0}, "on_each_pair's_order": {"agree": 3, "disagree": 0}, "mean_difference": 0.167, "mean_absolute_difference_as_percent_of_the_mean_size": 0.8, "mean_absolute_difference_in_changes_between_members_as_percent_of_their_mean_size": 0.9}, "r²SCAN against HSE06": {"on_each_member's_sign": {"agree": 3, "disagree": 0}, "on_each_pair's_order": {"agree": 3, "disagree": 0}, "mean_difference": -2.27, "mean_absolute_difference_as_percent_of_the_mean_size": 11.5, "mean_absolute_difference_in_changes_between_members_as_percent_of_their_mean_size": 6.8}, "PBEsol against HSE06": {"on_each_member's_sign": {"agree": 3, "disagree": 0}, "on_each_pair's_order": {"agree": 2, "disagree": 1}, "mean_difference": 3.47, "mean_absolute_difference_as_percent_of_the_mean_size": 21.7, "mean_absolute_difference_in_changes_between_members_as_percent_of_their_mean_size": 69.2}}}]}